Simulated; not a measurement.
{"series": "Paramagnetic pairs with Y on a site of Al in wurtzite AlN, at the charge +2", "what_changes": "its partner (a small v is a vacancy)", "about": "These values are gathered from the members' own records, and the series may have further members that aren't given here. A pair of members is compared in the methods that have both. The methods disagree on it if two put it in opposite orders, each by more than any stated margin, and it's otherwise too close to tell if one is within that margin. Signs are counted likewise. A percentage is null where the mean size is within the margin. Agreement between methods doesn't show that they're right.", "quantities": [{"quantity": "the principal hyperfine coupling of ²⁷Al, for the shell and along the axis where it's largest in HSE06, in MHz", "methods_and_checks": ["These are calculated by DFT in VASP, in HSE06, a dielectric-dependent PBE0, r²SCAN and PBEsol, all at HSE06's static structure, with no spin–orbit coupling. Even in the hybrids, a small isotropic part can be off by tens of per cent or more for that reason, as each record's tests on radicals show. Each cell has one k-point. For the same spin density a coupling goes as 1/S. Against measured couplings, HSE06's median error in size was 7% for nuclei other than transition-metal guests' own, which passed our check, and 39% for those, which missed it: d³ and d⁵ ions were too small, and the d⁷ and d⁸ ions of Co, Ni and Cu too large."], "members": [{"member": "N_i, S = 1/2", "HSE06": 41.4, "DD-PBE0": 41.9, "r²SCAN": 48.1, "PBEsol": 48.3}, {"member": "v_N, S = 1/2", "HSE06": 92.6, "DD-PBE0": 92.2, "r²SCAN": 109.0, "PBEsol": 104.0}], "agreement": {"margin": 1.0, "all methods": {"on_each_member's_sign": {"agree": 2, "disagree": 0}, "on_each_pair's_order": {"agree": 1, "disagree": 0}}, "DD-PBE0 against HSE06": {"on_each_member's_sign": {"agree": 2, "disagree": 0}, "on_each_pair's_order": {"agree": 1, "disagree": 0}, "mean_difference": 0.05, "mean_absolute_difference_as_percent_of_the_mean_size": 0.7, "mean_absolute_difference_in_changes_between_members_as_percent_of_their_mean_size": 1.8}, "r²SCAN against HSE06": {"on_each_member's_sign": {"agree": 2, "disagree": 0}, "on_each_pair's_order": {"agree": 1, "disagree": 0}, "mean_difference": 11.6, "mean_absolute_difference_as_percent_of_the_mean_size": 17.2, "mean_absolute_difference_in_changes_between_members_as_percent_of_their_mean_size": 18.9}, "PBEsol against HSE06": {"on_each_member's_sign": {"agree": 2, "disagree": 0}, "on_each_pair's_order": {"agree": 1, "disagree": 0}, "mean_difference": 9.15, "mean_absolute_difference_as_percent_of_the_mean_size": 13.7, "mean_absolute_difference_in_changes_between_members_as_percent_of_their_mean_size": 8.8}}}, {"quantity": "the principal hyperfine coupling of ¹⁴N, for the shell and along the axis where it's largest in HSE06, in MHz", "methods_and_checks": ["These are calculated by DFT in VASP, in HSE06, a dielectric-dependent PBE0, r²SCAN and PBEsol, all at HSE06's static structure, with no spin–orbit coupling. Even in the hybrids, a small isotropic part can be off by tens of per cent or more for that reason, as each record's tests on radicals show. Each cell has one k-point. For the same spin density a coupling goes as 1/S. Against measured couplings, HSE06's median error in size was 7% for nuclei other than transition-metal guests' own, which passed our check, and 39% for those, which missed it: d³ and d⁵ ions were too small, and the d⁷ and d⁸ ions of Co, Ni and Cu too large."], "members": [{"member": "N_i, S = 1/2", "HSE06": 76.8, "DD-PBE0": 75.8, "r²SCAN": 86.5, "PBEsol": 59.0}, {"member": "v_N, S = 1/2", "HSE06": 11.9, "DD-PBE0": 11.9, "r²SCAN": 13.3, "PBEsol": 10.8}], "agreement": {"margin": 1.0, "all methods": {"on_each_member's_sign": {"agree": 2, "disagree": 0}, "on_each_pair's_order": {"agree": 1, "disagree": 0}}, "DD-PBE0 against HSE06": {"on_each_member's_sign": {"agree": 2, "disagree": 0}, "on_each_pair's_order": {"agree": 1, "disagree": 0}, "mean_difference": -0.5, "mean_absolute_difference_as_percent_of_the_mean_size": 1.1, "mean_absolute_difference_in_changes_between_members_as_percent_of_their_mean_size": 1.5}, "r²SCAN against HSE06": {"on_each_member's_sign": {"agree": 2, "disagree": 0}, "on_each_pair's_order": {"agree": 1, "disagree": 0}, "mean_difference": 5.55, "mean_absolute_difference_as_percent_of_the_mean_size": 12.5, "mean_absolute_difference_in_changes_between_members_as_percent_of_their_mean_size": 12.8}, "PBEsol against HSE06": {"on_each_member's_sign": {"agree": 2, "disagree": 0}, "on_each_pair's_order": {"agree": 1, "disagree": 0}, "mean_difference": -9.45, "mean_absolute_difference_as_percent_of_the_mean_size": 21.3, "mean_absolute_difference_in_changes_between_members_as_percent_of_their_mean_size": 25.7}}}]}